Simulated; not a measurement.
{"formula": "Sr3SbP", "space_group": "Pnma", "property": "Bader charges", "method": {"name": "r²SCAN+rVV10, with Bader's analysis of the density", "program": "our DFT code", "known_error": "In our tests on over 100 crystals, our DFT code's and VASP's mean charges of an element differed by 0.01 e in the median, and by about 0.3 e at most, in perchlorates, where our DFT code's match a calculation with all the electrons."}, "notes": ["A Bader charge is not an oxidation state: in a salt it's usually smaller, and in an alloy it also counts how the atoms share the space.", "Our own script averages the atoms' charges, and gives any maximum of the density on a bond between two like atoms of a non-metal or metalloid to those atoms.", "The values leave out spin–orbit coupling.", "The remaining notes are on the crystal's structure and ground state.", "The gap in r²SCAN+rVV10 is typically 20 to 30% too narrow, by our tests."], "caution": "The crystal's structure or ground state is in some doubt; see the notes after the results.", "values": {"mean_charges_e": {"Sr": 1.4, "Sb": -2.09, "P": -2.11}, "mean_basin_volumes_Å3": {"Sr": 23.0, "Sb": 66.8, "P": 44.7}}, "structure": {"cell": {"a": 8.293, "b": 11.159, "c": 7.808}, "sites": [["Sr", "4c", 0.0502, 0.25, 0.117], ["Sr", "8d", 0.1942, 0.0588, 0.6906], ["Sb", "4c", 0.428, 0.25, 0.9783], ["P", "4a", 0, 0, 0]], "relaxed_in": "r²SCAN+rVV10", "starting_structure": "a guess, made by putting other elements into another crystal's structure, and relaxing or resizing it with learned potentials"}, "ground_state": {"method": "r²SCAN+rVV10", "program": "our DFT code", "energy_above_hull_meV_per_atom": 0, "magnetic_order": "none"}, "notes_on_the_results": {"notes": ["The remaining notes are on the crystal's structure and ground state.", "Learned potentials relaxed some other structures of this formula and put them higher, and DFT didn't calculate them, so one may still be lower."]}, "run_times": {"this_property": ["Our DFT code, r²SCAN+rVV10 single point with Bader charges (20 atoms, 72 k-points): 20 s on 16 vCPUs (AMD EPYC)."]}}